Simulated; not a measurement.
{"material": "Fm-3m ZrO₂(110) on F-43m CdSe(110)", "family": "junctions of semiconductors and insulators", "design": {"substrate": "CdSe F-43m", "film": "ZrO2 Fm-3m", "fit": 1}, "method": "One abrupt interface between two stoichiometric slabs in vacuum, at 0 K, with the film strained to the substrate. Indices are on the axes of each space group's standard setting. Each crystal was relaxed beforehand in r²SCAN+rVV10 in VASP. The learned potential PET-MAD ranked its faces and endings, and with D3 chose the arrangement, and but for magnetic metals and some other magnets set the film's thinning and inner displacements and each slab's far face, which DFT holds as they are. r²SCAN+rVV10 in our DFT code (PAW, 480 eV, dipole correction) relaxed up to 6 Å on each side of the interface, and the same atoms of each slab alone, for up to three pairs of endings. The values are those of the pair with the highest work of separation less the cost of its two cuts, which is the potential's less what the bare slabs gain in DFT. Band edges are those of the unstrained bulk crystals in HSE06, plus any spin–orbit shift from r²SCAN in VASP, lined up by the atoms' potentials in each slab's middle, and followed to the interface along any field there.", "check_against_measurements": {"summary": "The valence offsets were compared with published measurements on 103 pairs, whatever face was measured, and the conduction offsets on 40, many of them derived from measured gaps. They were 0.91 and 0.93 eV off (root mean square). Half of the valence offsets were within 0.38 eV, but 19 missed by over 1 eV, and the worst by 3.9 eV. Sorted afterwards, those with a face that is said to be made neutral by a partly filled plane, or with a warning of a field, did no better than predicting no change, and those with a gap of over 6 eV were about 1.2 eV off. The work and the dipole are unchecked. About a fifth of the library was added after this comparison: most of its magnets, ordered alloys and semimetals, every crystal of over 24 atoms, and those with Pr, Nd or a noble gas.", "properties": {"valence offset": {"bar": "missed, with a mean error in a change of 0.92 eV, against a bar of 0.35 and 1.76 for predicting no change", "least_change_taken_as_resolved": "0.95 eV"}, "conduction offset": {"bar": "missed, with a mean error in a change of 0.70 eV, against a bar of 0.35 and 1.42 for predicting no change", "least_change_taken_as_resolved": "0.95 eV"}}}, "known_limit": "Our DFT code often warns that a k-mesh, which is shifted off Γ, lacks the crystal's symmetry. For 107 bulk crystals with that warning, the HSE06 gaps were within 0.1 eV of VASP's. Its effect on the slabs is untested.", "warnings": ["Nothing tests how far the two crystals would react in time, or whether this interface could be grown. Other faces, endings or oxygen contents can give very different values."], "caution": "Some of these results are doubtful; see the notes after them.", "substrate": {"formula": "CdSe", "space_group": "F-43m", "lattice_lengths_A": [6.111, 6.111, 6.111], "face": "(110)", "cells_in_the_ending": 1, "outer_planes_before_relaxing": "CdSe, CdSe at 2.2 Å", "on_the_relaxed_bare_face": "each element's outermost atom lies at a depth of 0.0 Å for Se and 0.7 Å for Cd", "hse06_gap_eV": 1.39, "r2scan_rvv10_gap_without_spin_orbit_coupling_eV": 1.01, "spin_orbit_coupling_included": true, "bare_ionisation_energy_eV": 6.18, "bare_electron_affinity_eV": 4.79}, "film": {"formula": "ZrO2", "space_group": "Fm-3m", "lattice_lengths_A": [5.081, 5.081, 5.081], "face": "(110)", "cells_in_the_ending": 1, "outer_planes_before_relaxing": "ZrO₂, ZrO₂ at 1.8 Å", "on_the_relaxed_bare_face": "each element's outermost atom lies at a depth of 0.0 Å for O and 0.3 Å for Zr", "note": "The lattice lengths are the unstrained crystal's, and the bare levels the strained film's.", "hse06_gap_eV": 5.0, "r2scan_rvv10_gap_without_spin_orbit_coupling_eV": 3.89, "spin_orbit_coupling_included": true, "bare_ionisation_energy_eV": 6.44, "bare_electron_affinity_eV": 1.45}, "fit": "3 cells of ZrO₂(110) on 2 of CdSe(110), with [1-1-2] along [001], in 52.8 Å² and 143 atoms; the film is strained by −1.8% and −1.8% in the plane and +1.6% along its normal", "values": {"valence_offset_eV": -2.06, "conduction_offset_eV": 1.54, "work_of_separation_J_per_m2": 0.72, "shortest_distance_across_A": 2.23, "interface_dipole_eV": -1.8, "alignment": "straddling (type I), with the lower conduction edge in CdSe and the higher valence edge in CdSe"}, "standard_errors": {}, "definitions": {"valence_offset_eV": "The film's valence edge less the substrate's.", "conduction_offset_eV": "The film's conduction edge less the substrate's.", "work_of_separation_J_per_m2": "The energy to part the interface into two relaxed slabs, with the film still strained.", "shortest_distance_across_A": "The shortest distance between an atom of the substrate and one of the film.", "interface_dipole_eV": "How far joining raises the film's levels against the substrate's, from where a common vacuum level puts them."}, "search": ["the learned potential PET-MAD, with D3's dispersion, relaxed 32 placings, and has a work of separation of 0.81 J/m² for this one", "CdSe ends, before relaxing and in one cell of its face, in CdSe, CdSe at 2.2 Å", "ZrO₂ ends, before relaxing and in one cell of its face, in ZrO₂, ZrO₂ at 1.8 Å"], "other_endings": [], "bonding": "shortest distance across 2.23 Å (O–Cd, the film's atom first); contacts within 1.17 times their covalent radii and 0.7 Å of both atoms' shortest: O–Cd 5.7 per nm² at 2.23–2.30 Å, Zr–Se 3.8 per nm² at 2.76–2.80 Å", "structure": {"cell_A": [[0.0, 6.111, 0.0], [-8.642, 0.0, 0.0], [0.0, 0.0, 56.0]], "symbols": "Cd Se Cd Se Cd Se Cd Se Cd Se Cd Se Cd Se Cd Se Cd Se Cd Se Cd Se Cd Se Cd Se Cd Se Cd Se Cd Se Cd Se Cd Se Cd Se Cd Se Cd Se Cd Se Zr O O Zr O O Zr O O Zr O O Zr O O Zr O O Zr O O Zr O O Zr O O Zr O O Zr O O Zr O O Zr O O Zr O O Zr O O Zr O O Zr O O Zr O O Zr O O Zr O O Zr O O Zr O O Zr O O Zr O O Zr O O Zr O O Zr O O Zr O O Zr O O Zr O O Zr O O Zr O O Zr O O", "substrate_atoms": 44, "positions_from_the_learned_potential_A": [[-4.32, 0.48, 7.75], [-2.15, 1.69, 7.02], [-2.16, 3.07, 9.24], [-4.32, 4.6, 9.41], [-4.32, 0.04, 11.57], [-2.16, 1.57, 11.48], [-2.16, 3.06, 13.67], [-4.32, 4.58, 13.67], [-4.32, 0.0, 15.83], [-2.16, 1.53, 15.83], [-2.16, 3.06, 17.99], [-4.32, 4.58, 17.99], [-4.32, 0.0, 20.15], [-2.16, 1.53, 20.15], [-2.16, 3.06, 22.32], [-4.32, 4.58, 22.32], [-4.22, 0.1, 24.47], [-2.09, 1.59, 24.49], [-2.15, 3.1, 26.78], [-4.38, 4.45, 26.45], [-5.23, 5.3, 28.73], [-2.32, 0.86, 28.12], [-8.64, 0.48, 7.75], [-6.48, 1.69, 7.02], [-6.48, 3.07, 9.24], [-8.64, 4.6, 9.41], [-8.64, 0.04, 11.57], [-6.48, 1.57, 11.48], [-6.48, 3.06, 13.67], [0.0, 4.58, 13.67], [0.0, 0.0, 15.83], [-6.48, 1.53, 15.83], [-6.48, 3.06, 17.99], [0.0, 4.58, 17.99], [0.0, 0.0, 20.15], [-6.48, 1.53, 20.15], [-6.48, 3.06, 22.32], [0.0, 4.58, 22.32], [-0.15, 5.91, 24.66], [-6.57, 1.28, 24.24], [-6.62, 3.11, 26.04], [-8.58, 4.56, 26.97], [-8.5, 1.21, 28.69], [-6.04, 1.63, 28.18], [-5.49, 2.39, 48.72], [-6.22, 4.41, 48.98], [-4.74, 0.38, 48.98], [-5.49, 5.44, 47.28], [-3.33, 5.44, 47.11], [-4.77, 3.4, 47.11], [-5.49, 2.39, 45.22], [-6.19, 4.44, 45.29], [-4.76, 0.36, 45.29], [-5.48, 5.45, 43.48], [-3.32, 5.46, 43.47], [-4.77, 3.4, 43.47], [-5.48, 2.39, 41.65], [-6.2, 4.44, 41.65], [-4.77, 0.34, 41.65], [-5.48, 5.45, 39.82], [-3.32, 5.46, 39.82], [-4.77, 3.4, 39.82], [-5.48, 2.39, 38.0], [-6.2, 4.44, 38.0], [-4.77, 0.34, 38.0], [-5.48, 5.45, 36.17], [-3.32, 5.46, 36.17], [-4.77, 3.4, 36.17], [-5.49, 2.41, 34.4], [-6.23, 4.4, 34.41], [-4.81, 0.31, 34.32], [-5.43, 5.48, 32.5], [-3.26, 5.46, 32.57], [-4.84, 3.49, 32.52], [-5.51, 2.38, 30.81], [-6.27, 4.33, 30.42], [-4.7, 0.22, 30.7], [-8.37, 4.42, 48.72], [-0.46, 0.33, 48.98], [-7.63, 2.42, 48.98], [-8.37, 1.37, 47.28], [-6.21, 1.37, 47.11], [-7.65, 5.43, 47.11], [-8.37, 4.43, 45.22], [-0.43, 0.37, 45.29], [-7.64, 2.39, 45.29], [-8.37, 1.37, 43.48], [-6.2, 1.38, 43.47], [-7.65, 5.44, 43.47], [-8.37, 4.43, 41.65], [-0.44, 0.36, 41.65], [-7.65, 2.38, 41.65], [-8.37, 1.37, 39.82], [-6.2, 1.38, 39.82], [-7.65, 5.44, 39.82], [-8.37, 4.43, 38.0], [-0.44, 0.36, 38.0], [-7.65, 2.38, 38.0], [-8.37, 1.37, 36.17], [-6.2, 1.38, 36.17], [-7.65, 5.44, 36.17], [-8.38, 4.41, 34.42], [-0.46, 0.32, 34.34], [-7.66, 2.33, 34.33], [-8.36, 1.36, 32.47], [-6.17, 1.41, 32.48], [-7.57, 5.41, 32.53], [-8.41, 4.39, 30.93], [-0.38, 0.27, 30.69], [-7.78, 2.41, 30.74], [-2.61, 0.35, 48.72], [-3.34, 2.37, 48.98], [-1.86, 4.45, 48.98], [-2.61, 3.4, 47.28], [-0.44, 3.4, 47.11], [-1.89, 1.36, 47.11], [-2.6, 0.36, 45.22], [-3.31, 2.41, 45.29], [-1.88, 4.43, 45.29], [-2.6, 3.41, 43.48], [-0.44, 3.42, 43.47], [-1.89, 1.36, 43.47], [-2.6, 0.35, 41.65], [-3.32, 2.4, 41.65], [-1.89, 4.42, 41.65], [-2.6, 3.41, 39.82], [-0.44, 3.42, 39.82], [-1.89, 1.36, 39.82], [-2.6, 0.35, 38.0], [-3.32, 2.4, 38.0], [-1.89, 4.42, 38.0], [-2.6, 3.41, 36.17], [-0.44, 3.42, 36.17], [-1.89, 1.36, 36.17], [-2.59, 0.33, 34.4], [-3.36, 2.35, 34.31], [-1.92, 4.39, 34.4], [-2.64, 3.42, 32.39], [-0.47, 3.45, 32.61], [-1.84, 1.38, 32.49], [-2.57, 0.38, 30.83], [-3.45, 2.36, 30.79], [-1.87, 4.41, 30.68]], "relaxed_positions_A": [[-4.32, 0.48, 7.75], [-2.15, 1.69, 7.02], [-2.16, 3.07, 9.24], [-4.32, 4.6, 9.41], [-4.32, 0.04, 11.57], [-2.16, 1.57, 11.48], [-2.16, 3.06, 13.67], [-4.32, 4.58, 13.67], [-4.32, 0.0, 15.83], [-2.16, 1.53, 15.83], [-2.16, 3.06, 17.99], [-4.32, 4.58, 17.99], [-4.32, 0.0, 20.15], [-2.16, 1.53, 20.15], [-2.16, 3.06, 22.32], [-4.32, 4.58, 22.32], [-4.23, 0.09, 24.46], [-2.09, 1.59, 24.5], [-2.15, 3.1, 26.76], [-4.37, 4.47, 26.47], [-5.24, 5.33, 28.75], [-2.4, 0.9, 28.18], [-8.64, 0.48, 7.75], [-6.48, 1.69, 7.02], [-6.48, 3.07, 9.24], [-8.64, 4.6, 9.41], [-8.64, 0.04, 11.57], [-6.48, 1.57, 11.48], [-6.48, 3.06, 13.67], [0.0, 4.58, 13.67], [0.0, 0.0, 15.83], [-6.48, 1.53, 15.83], [-6.48, 3.06, 17.99], [0.0, 4.58, 17.99], [0.0, 0.0, 20.15], [-6.48, 1.53, 20.15], [-6.48, 3.06, 22.32], [0.0, 4.58, 22.32], [-0.14, 5.93, 24.61], [-6.57, 1.3, 24.26], [-6.59, 3.12, 26.07], [-8.58, 4.58, 26.91], [-8.54, 1.04, 28.6], [-6.1, 1.64, 28.25], [-5.48, 2.38, 48.8], [-6.21, 4.4, 49.06], [-4.74, 0.37, 49.07], [-5.48, 5.44, 47.37], [-3.32, 5.44, 47.19], [-4.77, 3.39, 47.19], [-5.48, 2.39, 45.3], [-6.19, 4.44, 45.37], [-4.76, 0.35, 45.37], [-5.48, 5.44, 43.56], [-3.31, 5.45, 43.56], [-4.76, 3.39, 43.56], [-5.48, 2.39, 41.73], [-6.19, 4.43, 41.73], [-4.76, 0.34, 41.73], [-5.48, 5.44, 39.91], [-3.31, 5.45, 39.91], [-4.76, 3.39, 39.91], [-5.48, 2.39, 38.08], [-6.19, 4.43, 38.08], [-4.76, 0.34, 38.08], [-5.48, 5.44, 36.26], [-3.31, 5.45, 36.26], [-4.76, 3.39, 36.26], [-5.48, 2.4, 34.46], [-6.23, 4.39, 34.49], [-4.81, 0.29, 34.4], [-5.42, 5.48, 32.53], [-3.26, 5.46, 32.63], [-4.85, 3.49, 32.6], [-5.52, 2.38, 30.88], [-6.24, 4.36, 30.49], [-4.69, 0.23, 30.74], [-8.36, 4.42, 48.8], [-0.45, 0.33, 49.06], [-7.62, 2.41, 49.07], [-8.36, 1.36, 47.37], [-6.2, 1.36, 47.19], [-7.65, 5.43, 47.19], [-8.36, 4.42, 45.3], [-0.42, 0.36, 45.37], [-7.64, 2.39, 45.37], [-8.36, 1.37, 43.56], [-6.19, 1.38, 43.56], [-7.65, 5.43, 43.56], [-8.36, 4.42, 41.73], [-0.43, 0.36, 41.73], [-7.65, 2.38, 41.73], [-8.36, 1.37, 39.91], [-6.19, 1.38, 39.91], [-7.65, 5.43, 39.91], [-8.36, 4.42, 38.08], [-0.43, 0.36, 38.08], [-7.65, 2.38, 38.08], [-8.36, 1.37, 36.26], [-6.19, 1.38, 36.26], [-7.65, 5.43, 36.26], [-8.37, 4.41, 34.49], [-0.45, 0.31, 34.42], [-7.66, 2.32, 34.41], [-8.34, 1.36, 32.53], [-6.15, 1.38, 32.56], [-7.57, 5.4, 32.6], [-8.41, 4.39, 31.0], [-0.35, 0.28, 30.73], [-7.73, 2.42, 30.87], [-2.6, 0.35, 48.8], [-3.33, 2.37, 49.06], [-1.86, 4.45, 49.07], [-2.6, 3.4, 47.37], [-0.44, 3.4, 47.19], [-1.88, 1.35, 47.19], [-2.6, 0.35, 45.3], [-3.31, 2.4, 45.37], [-1.88, 4.42, 45.37], [-2.6, 3.4, 43.56], [-0.43, 3.41, 43.56], [-1.88, 1.36, 43.56], [-2.6, 0.35, 41.73], [-3.31, 2.39, 41.73], [-1.88, 4.41, 41.73], [-2.6, 3.4, 39.91], [-0.43, 3.41, 39.91], [-1.88, 1.36, 39.91], [-2.6, 0.35, 38.08], [-3.31, 2.39, 38.08], [-1.88, 4.41, 38.08], [-2.6, 3.4, 36.26], [-0.43, 3.41, 36.26], [-1.88, 1.36, 36.26], [-2.59, 0.32, 34.46], [-3.35, 2.35, 34.38], [-1.93, 4.38, 34.48], [-2.64, 3.41, 32.47], [-0.48, 3.45, 32.68], [-1.82, 1.36, 32.56], [-2.55, 0.38, 30.89], [-3.44, 2.36, 30.88], [-1.86, 4.42, 30.76]], "largest_force_eV_per_A": 0.043}, "notes_on_the_results": {"warnings": ["In the slab of ZrO₂, the elements' potentials have shifted from the bulk's by amounts that differ by 0.27 eV, and their mean places its edges.", "The joined cell has rearranged, moving an atom of Cd in CdSe by 1.2 Å, and another search could end elsewhere."]}, "run_times": ["structure search with the learned potential PET-MAD and D3 (143 atoms): 529 s on 16 vCPUs (AMD EPYC).", "r²SCAN+rVV10 potentials and edges of a bulk crystal in our DFT code, 2 runs (2 to 3 atoms): 3 to 6 s each on 16 vCPUs (AMD EPYC, Intel Xeon).", "HSE06 band edges of a bulk crystal in our DFT code, 2 runs (2 to 3 atoms): 7 to 11 s each on 16 vCPUs (Intel Xeon).", "r²SCAN+rVV10 relaxation of a slab in our DFT code, 3 runs (44 to 143 atoms): 33 to 867 s each on 16 vCPUs (AMD EPYC, Intel Xeon).", "r²SCAN+rVV10 single point of a slab in our DFT code, 3 runs (44 to 143 atoms): 53 to 242 s each on 16 vCPUs (AMD EPYC, Intel Xeon)."]}